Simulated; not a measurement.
{"subject": "Diffusion of the N vacancy along the Σ9 (221)[1-10] symmetric tilt boundary of TiN (rock salt)", "series": ["Vacancies, alone or with a guest, diffusing along the Σ9 (221)[1-10] symmetric tilt boundary of TiN (rock salt), in which the moving element changes", "Diffusion of the N vacancy along grain boundaries of TiN (rock salt), in which the boundary changes"], "method": "Plane-wave PAW r²SCAN, at a cutoff of 510 eV, with no spin–orbit coupling, zero-point energy, tunnelling or entropy. The periodic cell has 272 sites and one defect, 10.8 Å from its images. Its size is fixed, as are the atoms at its second boundary, 12.6 Å away. The perfect crystal's cell has 128 sites, and meshes that are about as dense. A learned potential proposed the defect's forms and the hops between them, some of several atoms at once, within about 4.5 Å of the boundary. An optimiser of ours then relaxed on r²SCAN's forces the forms that might be lowest, and the forms and saddles of the lowest routes, aiming at 0.03 eV/Å, on 4 k-points and with a Gaussian smearing of 0.25 eV. Those runs had no spin. Hops in which atoms pass from site to site in a ring round the cell were left out. Each relaxed hop was traced from end to end, in steps that move no atom by more than about 1 Å, so a short one may have no points but its ends and its top. No frequencies were calculated. Each energy is a single point on 24 k-points, with a search for lower electronic states, extrapolated from a smearing of 0.15 eV. There the program solves a few k-points and interpolates to the rest, and the search's trials take a coarser mesh. The other methods are such single points on r²SCAN's deciding structures, on 24 k-points, scaled to their own volume of TiN: PBEsol (480 eV, lengths × 0.9931) and RPBE (480 eV, lengths × 1.01). Lengths, charges and moments are r²SCAN's. A route is a chain of hops that carries the defect on without end, at least partly along the named direction, and its migration barrier is its highest point over that defect's lowest form. Of the host's atoms only N was sent from site to site, so forms and routes with antisites weren't sought, though any that turned up count. They could raise or lower the barrier. The clean boundary has the crystal's composition, and a strongly bound defect may mean that a real one doesn't. Each migration barrier counts from the lowest state in its own cell, so where the boundary binds the mover it can have a higher one than the crystal and still carry more.", "known_errors": "In random cases without a gap, a second search, twice as hard and on another potential, changed the easiest direction's value by 0.03 eV on average (2% of the mean value), and by over 0.1 eV in 4 of 32, and the other direction's by 0.02 eV on average (1% of the mean value), and by over 0.1 eV in 3 of 32. In tests, mostly of metals' grain boundaries, a new search in a cell of about twice the area changed the easiest direction's value by 0.15 eV on average (8% of the mean value), and by over 0.1 eV in 7 of 12, and the other direction's by 0.13 eV on average (6% of the mean value), and by over 0.1 eV in 3 of 11. One ordered boundary or interface at 0 K isn't a real one, which is more disordered and has many routes.", "lab_check": "Too few measurements could be compared to pass or fail our migration barriers in conducting compounds. The mean error of r²SCAN was 1.56 eV for 3 loosely measured activation energies of guests in films of TiN (205% of their size, with all of ours too high). Such measurements disagree widely, and a film may have open gaps between its grains.", "clean_boundary": {"method": "r²SCAN", "crystal": "rock salt", "sigma": 9, "disorientation_deg": 38.94, "energy_J_m2": 2.4, "excess_volume_A": 0.6, "roomiest_hole_radius_A": 1.98, "roomiest_hole_radius_in_the_bulk_A": 1.83, "repeat_in_coincidence_cells": 2, "found_by": "A search of 5,439 trials on interatomic potentials, ranked by the learned PET-MAD, varied the grains' slide, the boundary's number of atoms and its repeat, at the crystal's composition. r²SCAN relaxed the lowest candidates, and this is the lowest of those that ended soundly, or the simplest that ties with it. Another form lies within 3% of its energy."}, "in_the_perfect_crystal": [{"defect": "the N vacancy", "searched": {"PET-MAD": {"starts": 5, "forms": 3, "paths": 4}, "r²SCAN": {"forms": 2, "paths": 1}}, "forms": [{"form": "A", "emptiest_N_site_before_it_was_emptied": {"neighbours_A": {"Ti": [2.12, 2.12, 2.12, 2.12, 2.12, 2.12]}, "next_atom_beyond_those_A": 2.99, "Voronoi_volume_A3": 9.5}, "nearest_atom_to_that_site_now_A": 2.19, "over_the_lowest_form_eV": {"r²SCAN": 0.0}}, {"form": "B", "emptiest_N_site_before_it_was_emptied": {"neighbours_A": {"Ti": [2.12, 2.12, 2.12, 2.12, 2.12, 2.12]}, "next_atom_beyond_those_A": 2.99, "Voronoi_volume_A3": 9.5}, "nearest_atom_to_that_site_now_A": 2.13, "over_the_lowest_form_eV": {"r²SCAN": 7.37}}], "main_hops": [{"hop": 1, "between_forms": ["A", "A"], "atoms_that_move_A": [["N", 2.97]], "N_at_the_top": {"neighbours_A": {"Ti": [1.82, 1.82, 2.07, 2.1]}, "next_atom_beyond_those_A": 2.39, "Voronoi_volume_A3": 10.5, "Bader_charge_e": -1.61}, "top_over_its_two_ends_eV": {"r²SCAN": [3.78, 3.78]}, "top_over_the_lowest_form_eV": {"r²SCAN": 3.78}}], "lowest_route_in_any_direction": {"hops_in_a_repeat": 1, "repeat_A": 3.0, "highest_hop": 1, "migration_barrier_eV": {"r²SCAN": 3.78, "PBEsol": 3.71, "RPBE": 3.33}}}], "at_the_boundary": [{"defect": "the N vacancy", "searched": {"PET-MAD": {"starts": 44, "forms": 56, "paths": 491}, "r²SCAN": {"forms": 17, "paths": 9, "further_tops_looked_at": 8}}, "forms": [{"form": "A", "emptiest_N_site_before_it_was_emptied": {"height_A": 2.09, "neighbours_A": {"Ti": [1.94, 2.09, 2.09, 2.11, 2.19]}, "next_atom_beyond_those_A": 2.88, "Voronoi_volume_A3": 10.8}, "nearest_atom_to_that_site_now_A": 2.14, "host_atoms_well_off_their_sites": 1, "over_the_lowest_form_eV": {"r²SCAN": 0.0}}, {"form": "B", "emptiest_N_site_before_it_was_emptied": {"height_A": 0.69, "neighbours_A": {"Ti": [1.98, 2.04, 2.1, 2.1]}, "next_atom_beyond_those_A": 2.92, "Voronoi_volume_A3": 12.5}, "nearest_atom_to_that_site_now_A": 2.15, "host_atoms_well_off_their_sites": 2, "over_the_lowest_form_eV": {"r²SCAN": 0.04}}, {"form": "C", "emptiest_N_site_before_it_was_emptied": {"height_A": 0.69, "neighbours_A": {"Ti": [1.98, 2.04, 2.1, 2.1]}, "next_atom_beyond_those_A": 2.92, "Voronoi_volume_A3": 12.5}, "nearest_atom_to_that_site_now_A": 2.17, "over_the_lowest_form_eV": {"r²SCAN": 0.05}}, {"form": "D", "emptiest_N_site_before_it_was_emptied": {"height_A": 0.69, "neighbours_A": {"Ti": [1.98, 2.04, 2.1, 2.1]}, "next_atom_beyond_those_A": 2.92, "Voronoi_volume_A3": 12.5}, "nearest_atom_to_that_site_now_A": 2.15, "host_atoms_well_off_their_sites": 3, "over_the_lowest_form_eV": {"r²SCAN": 0.08}}, {"form": "E", "emptiest_N_site_before_it_was_emptied": {"height_A": 0.69, "neighbours_A": {"Ti": [1.98, 2.04, 2.1, 2.1]}, "next_atom_beyond_those_A": 2.92, "Voronoi_volume_A3": 12.5}, "nearest_atom_to_that_site_now_A": 2.15, "host_atoms_well_off_their_sites": 2, "over_the_lowest_form_eV": {"r²SCAN": 0.13}}, {"form": "F", "emptiest_N_site_before_it_was_emptied": {"height_A": 4.17, "neighbours_A": {"Ti": [2.11, 2.12, 2.12, 2.13, 2.15, 2.17]}, "next_atom_beyond_those_A": 2.94, "Voronoi_volume_A3": 9.7}, "nearest_atom_to_that_site_now_A": 2.19, "over_the_lowest_form_eV": {"r²SCAN": 0.21}}, {"form": "G", "emptiest_N_site_before_it_was_emptied": {"height_A": 1.38, "neighbours_A": {"Ti": [2.05, 2.06, 2.08, 2.1, 2.14]}, "next_atom_beyond_those_A": 2.72, "Voronoi_volume_A3": 10.8}, "nearest_atom_to_that_site_now_A": 2.1, "over_the_lowest_form_eV": {"r²SCAN": 0.26}}, {"form": "H", "emptiest_N_site_before_it_was_emptied": {"height_A": 1.38, "neighbours_A": {"Ti": [2.05, 2.06, 2.08, 2.1, 2.14]}, "next_atom_beyond_those_A": 2.72, "Voronoi_volume_A3": 10.8}, "nearest_atom_to_that_site_now_A": 2.09, "host_atoms_well_off_their_sites": 4, "over_the_lowest_form_eV": {"r²SCAN": 0.33}}, {"form": "I", "emptiest_N_site_before_it_was_emptied": {"height_A": 0.02, "neighbours_A": {"Ti": [2.05, 2.06, 2.06, 2.12, 2.12]}, "next_atom_beyond_those_A": 2.9, "Voronoi_volume_A3": 10.8}, "nearest_atom_to_that_site_now_A": 2.11, "over_the_lowest_form_eV": {"r²SCAN": 0.72}}, {"form": "J", "emptiest_N_site_before_it_was_emptied": {"height_A": 0.02, "neighbours_A": {"Ti": [2.05, 2.06, 2.06, 2.12, 2.12]}, "next_atom_beyond_those_A": 2.9, "Voronoi_volume_A3": 10.8}, "nearest_atom_to_that_site_now_A": 2.11, "host_atoms_well_off_their_sites": 1, "over_the_lowest_form_eV": {"r²SCAN": 0.78}}, {"form": "K", "emptiest_N_site_before_it_was_emptied": {"height_A": 1.34, "neighbours_A": {"Ti": [2.07, 2.09, 2.12, 2.13, 2.13, 2.15]}, "next_atom_beyond_those_A": 2.72, "Voronoi_volume_A3": 9.4}, "nearest_atom_to_that_site_now_A": 2.11, "over_the_lowest_form_eV": {"r²SCAN": 0.85}}], "main_hops": [{"hop": 1, "between_forms": ["D", "E"], "atoms_that_move_A": [["N", 1.38]], "N_at_the_top": {"height_A": 0.0, "neighbours_A": {"Ti": [1.94]}, "next_atom_beyond_those_A": 2.4, "Voronoi_volume_A3": 13.4, "Bader_charge_e": -1.72}, "top_over_its_two_ends_eV": {"r²SCAN": [0.49, 0.44]}, "top_over_the_lowest_form_eV": {"r²SCAN": 0.57}}, {"hop": 2, "between_forms": ["D", "E"], "atoms_that_move_A": [["N", 2.97]], "N_at_the_top": {"height_A": 0.01, "neighbours_A": {"Ti": [1.98, 2.0, 2.15, 2.18]}, "next_atom_beyond_those_A": 2.63, "Voronoi_volume_A3": 13.6, "Bader_charge_e": -1.64}, "top_over_its_two_ends_eV": {"r²SCAN": [1.12, 1.07]}, "top_over_the_lowest_form_eV": {"r²SCAN": 1.2}}, {"hop": 3, "between_forms": ["K", "G"], "atoms_that_move_A": [["N", 2.5]], "N_at_the_top": {"height_A": 0.07, "neighbours_A": {"Ti": [1.9, 1.91, 1.95]}, "next_atom_beyond_those_A": 3.16, "Voronoi_volume_A3": 13.7, "Bader_charge_e": -1.71}, "top_over_its_two_ends_eV": {"r²SCAN": [1.31, 1.9]}, "top_over_the_lowest_form_eV": {"r²SCAN": 2.17}}, {"hop": 4, "between_forms": ["C", "G"], "atoms_that_move_A": [["N", 2.82]], "N_at_the_top": {"height_A": 0.8, "neighbours_A": {"Ti": [1.79, 1.84, 2.09]}, "next_atom_beyond_those_A": 2.65, "Voronoi_volume_A3": 13.9, "Bader_charge_e": -1.63}, "top_over_its_two_ends_eV": {"r²SCAN": [2.23, 2.02]}, "top_over_the_lowest_form_eV": {"r²SCAN": 2.28}}, {"hop": 5, "between_forms": ["I", "A"], "atoms_that_move_A": [["N", 2.95], ["Ti", 1.43]], "N_at_the_top": {"height_A": 0.78, "neighbours_A": {"Ti": [1.92, 1.95, 2.03]}, "next_atom_beyond_those_A": 2.6, "Voronoi_volume_A3": 12.4, "Bader_charge_e": -1.63}, "top_over_its_two_ends_eV": {"r²SCAN": [1.76, 2.48]}, "top_over_the_lowest_form_eV": {"r²SCAN": 2.48}}, {"hop": 6, "between_forms": ["J", "C"], "atoms_that_move_A": [["N", 2.95]], "N_at_the_top": {"height_A": 0.22, "neighbours_A": {"Ti": [1.99, 2.05, 2.23]}, "next_atom_beyond_those_A": 2.6, "Voronoi_volume_A3": 13.2, "Bader_charge_e": -1.66}, "top_over_its_two_ends_eV": {"r²SCAN": [1.8, 2.53]}, "top_over_the_lowest_form_eV": {"r²SCAN": 2.58}}], "lowest_route_along_[1-10]": {"hops_in_a_repeat": 4, "repeat_A": {"[1-10]": 5.99, "[11-4]": 0.0}, "highest_hop": 2, "migration_barrier_eV": {"r²SCAN": 1.2, "PBEsol": 1.22, "RPBE": 1.09}}, "lowest_route_along_[11-4]": {"hops_in_a_repeat": 7, "repeat_A": {"[1-10]": 5.98, "[11-4]": 8.98}, "highest_hop": 6, "migration_barrier_eV": {"r²SCAN": 2.58, "PBEsol": 2.52, "RPBE": 2.34}}}], "result": {"in the perfect crystal": {"migration_barrier_eV": {"r²SCAN": 3.78, "PBEsol": 3.71, "RPBE": 3.33}}, "along [1-10]": {"migration_barrier_eV": {"r²SCAN": 1.2, "PBEsol": 1.22, "RPBE": 1.09}}, "along [11-4]": {"migration_barrier_eV": {"r²SCAN": 2.58, "PBEsol": 2.52, "RPBE": 2.34}}, "segregation_energy_eV_negative_if_bound": {"r²SCAN": -0.27, "PBEsol": -0.26, "RPBE": -0.09}, "easiest_top_over_the_lowest_state_in_the_perfect_crystal_eV": {"r²SCAN": 0.94, "PBEsol": 0.96, "RPBE": 1.0}, "easiest_direction_less_the_perfect_crystal_eV": {"r²SCAN": -2.58, "PBEsol": -2.49, "RPBE": -2.24}, "agreement": "The methods agree on the sign. In r²SCAN, PBEsol and RPBE the migration barrier is lower along the boundary. They span 0.34 eV, or 13% of the largest.", "with_the_segregation_energy_counted": {"about": "That difference plus the segregation energy is the change in the activation energy of the flux that this defect carries, while it's dilute and in equilibrium with the perfect crystal. A strongly bound one soon fills its sites, and then gains less. Another defect may carry more.", "easiest_direction_less_the_perfect_crystal_eV": {"r²SCAN": -2.84, "PBEsol": -2.75, "RPBE": -2.33}, "agreement": "The methods agree on the sign. In r²SCAN, PBEsol and RPBE that flux has a lower activation energy along the boundary. They span 0.51 eV, or 18% of the largest."}, "log10_rates": {"about": "The common logarithm of (kT/h) exp(−E/kT), per second, with that migration barrier as E. The prefactor is assumed, and entropies and correlation are left out, so it may be off by a few powers of ten. It's for a defect that is already there.", "at_100_C": {"easiest direction": {"r²SCAN": -3.3, "PBEsol": -3.6, "RPBE": -1.8, "spread": 1.8}, "perfect crystal": {"r²SCAN": -38.2, "PBEsol": -37.2, "RPBE": -32.1, "spread": 6.1}}, "at_400_C": {"easiest direction": {"r²SCAN": 4.2, "PBEsol": 4.0, "RPBE": 5.0, "spread": 1.0}, "perfect crystal": {"r²SCAN": -15.2, "PBEsol": -14.6, "RPBE": -11.8, "spread": 3.4}}}}, "structures": {"of": "the N vacancy, at the boundary, relaxed in r²SCAN", "cell_A": [[5.9852, 8.9778, 0.0], [-5.9852, 8.9778, 0.0], [0.0, 0.0, 25.1894]], "boundary_at_z_A": 12.59, "symbols": "Ti Ti Ti Ti Ti Ti Ti Ti Ti Ti Ti Ti Ti Ti Ti Ti N N N N N N N N N N N N N N N N Ti Ti Ti Ti Ti Ti Ti Ti Ti Ti Ti Ti Ti Ti Ti Ti Ti Ti Ti Ti Ti Ti Ti Ti Ti Ti Ti Ti Ti Ti Ti Ti Ti Ti Ti Ti Ti Ti Ti Ti Ti Ti Ti Ti Ti Ti Ti Ti Ti Ti Ti Ti Ti Ti Ti Ti Ti Ti Ti Ti Ti Ti Ti Ti Ti Ti Ti Ti Ti Ti Ti Ti Ti Ti Ti Ti Ti Ti Ti Ti Ti Ti Ti Ti Ti Ti Ti Ti Ti Ti Ti Ti Ti Ti Ti Ti Ti Ti Ti Ti Ti Ti Ti Ti Ti Ti Ti Ti Ti Ti Ti Ti Ti Ti Ti Ti Ti Ti Ti Ti N N N N N N N N N N N N N N N N N N N N N N N N N N N N N N N N N N N N N N N N N N N N N N N N N N N N N N N N N N N N N N N N N N N N N N N N N N N N N N N N N N N N N N N N N N N N N N N N N N N N N N N N N N N N N N N N N N N N N N N", "lowest_form_A": [[4.51, 8.87, 0.07], [3.05, 2.56, 0.81], [1.46, 4.84, 1.36], [4.5, 5.07, 1.37], [1.5, 5.07, 23.82], [4.45, 4.84, 23.83], [0.05, 2.56, 24.38], [1.52, 8.87, 25.12], [4.51, 17.85, 0.07], [3.05, 11.54, 0.81], [1.46, 13.82, 1.36], [4.5, 14.05, 1.37], [1.5, 14.05, 23.82], [4.45, 13.82, 23.83], [0.05, 11.54, 24.38], [1.52, 17.85, 25.12], [2.98, 4.45, 0.02], [4.49, 6.99, 0.69], [3.0, 0.48, 1.34], [0.03, 0.4, 1.38], [3.02, 0.4, 23.81], [0.0, 0.48, 23.84], [1.49, 6.99, 24.5], [5.97, 4.45, 25.17], [2.98, 13.43, 0.02], [4.49, 15.97, 0.69], [3.0, 9.46, 1.34], [0.03, 9.38, 1.38], [3.02, 9.38, 23.81], [0.0, 9.46, 23.84], [1.49, 15.97, 24.5], [5.97, 13.43, 25.17], [5.93, 7.45, 2.14], [3.06, 7.5, 2.14], [1.48, 1.0, 2.7], [4.52, 1.02, 2.73], [5.98, 3.47, 3.41], [3.0, 3.52, 3.54], [1.48, 5.98, 4.15], [4.48, 5.97, 4.19], [0.0, 8.48, 4.88], [2.99, 8.48, 4.9], [4.48, 1.99, 5.59], [1.49, 1.99, 5.58], [0.01, 4.49, 6.29], [3.0, 4.5, 6.31], [1.51, 7.0, 7.01], [4.5, 6.98, 7.03], [0.01, 0.49, 7.72], [2.99, 0.5, 7.73], [4.5, 3.04, 8.43], [1.51, 2.99, 8.43], [0.0, 5.45, 9.06], [2.91, 5.49, 9.09], [4.48, 8.03, 9.87], [1.52, 7.98, 9.9], [5.93, 1.48, 10.45], [3.03, 1.53, 10.44], [4.5, 3.85, 11.28], [1.55, 4.15, 11.23], [6.01, 6.47, 13.26], [4.48, 0.09, 12.54], [1.49, 0.09, 12.62], [2.94, 6.43, 13.33], [4.49, 4.07, 13.98], [1.48, 3.91, 13.96], [2.94, 1.48, 14.73], [0.06, 1.48, 14.72], [4.47, 7.99, 15.32], [1.46, 7.94, 15.32], [0.01, 5.51, 16.0], [3.03, 5.47, 16.08], [4.5, 2.98, 16.78], [1.5, 3.01, 16.76], [5.98, 0.49, 17.48], [3.0, 0.5, 17.49], [1.5, 6.98, 18.17], [4.5, 6.98, 18.19], [5.98, 4.5, 18.88], [3.0, 4.47, 18.91], [1.5, 1.99, 19.6], [4.49, 1.99, 19.61], [5.98, 8.48, 20.29], [3.0, 8.48, 20.31], [1.49, 5.96, 21.0], [4.49, 5.98, 21.02], [5.99, 3.52, 21.65], [2.98, 3.47, 21.77], [1.53, 1.01, 22.46], [4.47, 1.0, 22.5], [0.06, 7.5, 23.05], [2.94, 7.44, 23.05], [5.93, 16.43, 2.14], [3.05, 16.48, 2.14], [1.48, 9.98, 2.7], [4.52, 10.0, 2.74], [5.98, 12.44, 3.41], [2.99, 12.5, 3.54], [1.49, 14.96, 4.17], [4.49, 14.94, 4.17], [0.0, 17.45, 4.88], [2.99, 17.45, 4.9], [4.49, 10.97, 5.58], [1.5, 10.97, 5.59], [-0.01, 13.44, 6.26], [2.98, 13.48, 6.31], [1.49, 15.97, 7.02], [4.49, 15.97, 7.0], [0.0, 9.48, 7.7], [2.98, 9.47, 7.73], [4.49, 11.98, 8.41], [1.49, 11.99, 8.45], [0.04, 14.46, 9.04], [3.06, 14.48, 9.14], [4.45, 16.94, 9.87], [1.48, 16.91, 9.93], [5.94, 10.51, 10.46], [3.04, 10.52, 10.46], [4.46, 12.9, 11.22], [1.48, 13.26, 11.21], [5.93, 15.4, 11.79], [4.48, 9.07, 12.5], [1.48, 9.07, 12.66], [2.98, 15.44, 13.31], [4.52, 13.12, 13.95], [1.51, 12.84, 13.96], [2.93, 10.44, 14.73], [0.05, 10.49, 14.75], [4.52, 16.95, 15.29], [1.5, 16.97, 15.36], [0.0, 14.47, 16.03], [2.95, 14.45, 16.08], [4.49, 11.98, 16.75], [1.5, 11.99, 16.78], [5.98, 9.48, 17.48], [3.0, 9.48, 17.5], [1.5, 15.96, 18.19], [4.49, 15.95, 18.17], [5.98, 13.47, 18.88], [3.0, 13.45, 18.91], [1.49, 10.97, 19.6], [4.49, 10.97, 19.6], [5.98, 17.45, 20.29], [3.0, 17.45, 20.31], [1.49, 14.94, 21.01], [4.48, 14.96, 21.02], [5.99, 12.5, 21.65], [2.99, 12.45, 21.77], [1.53, 9.99, 22.46], [4.47, 9.97, 22.5], [0.06, 16.48, 23.05], [2.94, 16.42, 23.05], [1.55, 2.98, 2.07], [4.43, 3.0, 2.08], [2.97, 5.49, 2.76], [0.01, 5.47, 2.76], [4.49, 7.99, 3.49], [1.5, 7.98, 3.49], [2.99, 1.5, 4.17], [0.01, 1.5, 4.17], [1.48, 3.99, 4.89], [4.5, 3.98, 4.89], [2.99, 6.48, 5.6], [0.0, 6.49, 5.59], [1.5, 0.0, 6.3], [4.49, 0.0, 6.3], [3.0, 2.5, 7.0], [0.0, 2.49, 7.0], [4.48, 5.0, 7.7], [1.51, 4.99, 7.69], [2.99, 7.48, 8.44], [5.98, 7.48, 8.45], [1.49, 1.0, 9.11], [4.49, 1.0, 9.11], [3.0, 3.52, 9.84], [0.02, 3.5, 9.83], [1.46, 6.0, 10.52], [2.98, 8.55, 11.22], [5.99, 8.52, 11.24], [4.49, 1.99, 11.89], [0.01, 4.52, 12.56], [3.02, 4.5, 12.6], [1.5, 1.98, 13.31], [2.99, 8.5, 13.94], [5.97, 8.52, 13.96], [4.49, 6.0, 14.61], [1.56, 5.97, 14.67], [3.01, 3.48, 15.36], [5.98, 3.49, 15.36], [1.5, 1.0, 16.08], [4.49, 0.99, 16.09], [2.99, 7.48, 16.76], [5.98, 7.48, 16.77], [4.5, 4.99, 17.48], [1.5, 5.0, 17.47], [2.99, 2.49, 18.19], [5.99, 2.49, 18.2], [4.49, -0.0, 18.89], [1.5, -0.0, 18.9], [2.99, 6.48, 19.59], [5.98, 6.48, 19.6], [1.51, 3.98, 20.29], [4.48, 3.99, 20.3], [3.0, 1.49, 21.02], [0.0, 1.5, 21.02], [4.49, 7.98, 21.7], [1.5, 7.98, 21.7], [3.0, 5.47, 22.42], [5.96, 5.49, 22.43], [1.44, 3.0, 23.1], [4.54, 2.98, 23.12], [1.55, 11.96, 2.07], [4.43, 11.98, 2.09], [2.97, 14.47, 2.76], [0.01, 14.45, 2.77], [4.49, 16.96, 3.49], [1.5, 16.96, 3.49], [3.0, 10.47, 4.17], [0.01, 10.47, 4.18], [1.48, 12.96, 4.89], [4.5, 12.96, 4.9], [2.99, 15.46, 5.6], [-0.0, 15.46, 5.6], [1.49, 8.98, 6.3], [4.49, 8.98, 6.3], [2.99, 11.47, 7.0], [-0.0, 11.48, 7.01], [4.49, 13.96, 7.68], [1.49, 13.97, 7.7], [2.98, 16.46, 8.43], [5.98, 16.46, 8.42], [1.5, 9.98, 9.11], [4.49, 9.96, 9.12], [2.96, 12.5, 9.84], [0.02, 12.5, 9.86], [4.55, 14.95, 10.5], [1.47, 14.97, 10.42], [2.96, 17.53, 11.23], [5.99, 17.47, 11.24], [4.49, 10.97, 11.9], [-0.0, 13.5, 12.6], [2.99, 13.5, 12.61], [1.5, 10.95, 13.3], [3.0, 17.49, 13.95], [5.96, 17.55, 13.97], [4.43, 14.98, 14.66], [1.49, 14.97, 14.61], [3.02, 12.46, 15.35], [5.97, 12.47, 15.35], [1.5, 9.96, 16.08], [4.49, 9.97, 16.09], [2.99, 16.46, 16.76], [5.98, 16.45, 16.76], [4.49, 13.97, 17.46], [1.48, 13.97, 17.49], [3.0, 11.47, 18.19], [5.98, 11.48, 18.19], [4.49, 8.97, 18.9], [1.5, 8.97, 18.89], [3.0, 15.46, 19.59], [5.98, 15.45, 19.58], [1.51, 12.96, 20.29], [4.48, 12.96, 20.3], [3.0, 10.47, 21.02], [0.0, 10.47, 21.02], [4.49, 16.96, 21.7], [1.5, 16.96, 21.7], [3.0, 14.45, 22.42], [5.96, 14.47, 22.42], [1.44, 11.98, 23.1], [4.54, 11.96, 23.12]], "top_of_the_easiest_route_A": [[4.51, 8.87, 0.07], [3.05, 2.56, 0.81], [1.46, 4.84, 1.36], [4.5, 5.07, 1.37], [1.5, 5.07, 23.82], [4.45, 4.84, 23.83], [0.05, 2.56, 24.38], [1.52, 8.87, 25.12], [4.51, 17.85, 0.07], [3.05, 11.54, 0.81], [1.46, 13.82, 1.36], [4.5, 14.05, 1.37], [1.5, 14.05, 23.82], [4.45, 13.82, 23.83], [0.05, 11.54, 24.38], [1.52, 17.85, 25.12], [2.98, 4.45, 0.02], [4.49, 6.99, 0.69], [3.0, 0.48, 1.34], [0.03, 0.4, 1.38], [3.02, 0.4, 23.81], [0.0, 0.48, 23.84], [1.49, 6.99, 24.5], [5.97, 4.45, 25.17], [2.98, 13.43, 0.02], [4.49, 15.97, 0.69], [3.0, 9.46, 1.34], [0.03, 9.38, 1.38], [3.02, 9.38, 23.81], [0.0, 9.46, 23.84], [1.49, 15.97, 24.5], [5.97, 13.43, 25.17], [5.93, 7.44, 2.14], [3.05, 7.5, 2.14], [1.48, 1.0, 2.7], [4.52, 1.02, 2.74], [5.98, 3.46, 3.41], [2.99, 3.52, 3.54], [1.49, 5.97, 4.17], [4.49, 5.96, 4.18], [0.0, 8.46, 4.87], [2.99, 8.47, 4.9], [4.49, 1.98, 5.59], [1.5, 1.98, 5.6], [0.01, 4.46, 6.27], [2.99, 4.49, 6.32], [1.49, 6.98, 7.01], [4.49, 6.98, 7.0], [-0.0, 0.48, 7.67], [2.98, 0.5, 7.75], [4.47, 2.99, 8.44], [1.5, 2.99, 8.44], [0.0, 5.41, 9.06], [3.0, 5.5, 9.16], [4.46, 7.96, 9.9], [1.51, 7.93, 9.87], [6.02, 1.47, 10.46], [3.01, 1.53, 10.61], [4.44, 4.15, 11.21], [1.54, 4.13, 11.21], [6.04, 6.42, 11.79], [4.41, 0.02, 12.6], [1.59, 0.03, 12.59], [2.99, 6.51, 13.37], [4.5, 4.17, 13.99], [1.47, 4.18, 13.98], [2.98, 1.53, 14.59], [-0.04, 1.54, 14.74], [4.52, 7.96, 15.33], [1.48, 7.99, 15.32], [-0.02, 5.52, 16.02], [2.99, 5.47, 16.14], [4.48, 3.02, 16.76], [1.5, 3.01, 16.75], [5.99, 0.5, 17.5], [3.0, 0.52, 17.45], [1.5, 7.0, 18.18], [4.49, 7.0, 18.18], [5.98, 4.51, 18.87], [3.0, 4.48, 18.92], [1.5, 1.99, 19.6], [4.49, 2.0, 19.59], [5.98, 8.48, 20.3], [3.0, 8.48, 20.32], [1.49, 5.97, 21.01], [4.49, 5.98, 21.03], [5.99, 3.52, 21.65], [2.98, 3.47, 21.78], [1.53, 1.02, 22.45], [4.47, 1.0, 22.49], [0.06, 7.5, 23.05], [2.94, 7.45, 23.05], [5.93, 16.42, 2.14], [3.05, 16.48, 2.14], [1.48, 9.97, 2.7], [4.52, 9.99, 2.73], [5.98, 12.44, 3.41], [3.0, 12.5, 3.54], [1.49, 14.96, 4.16], [4.49, 14.94, 4.19], [0.0, 17.45, 4.88], [2.99, 17.45, 4.9], [4.49, 10.96, 5.58], [1.49, 10.95, 5.59], [0.0, 13.44, 6.28], [2.99, 13.47, 6.32], [1.5, 15.96, 7.01], [4.5, 15.96, 7.01], [0.01, 9.48, 7.69], [3.01, 9.48, 7.72], [4.49, 11.97, 8.43], [1.49, 11.98, 8.41], [0.0, 14.42, 9.05], [2.98, 14.47, 9.18], [4.47, 16.92, 9.88], [1.53, 16.94, 9.87], [6.0, 10.42, 10.37], [2.91, 10.49, 10.46], [4.46, 13.09, 11.24], [1.51, 12.89, 11.23], [5.98, 15.42, 11.83], [4.54, 9.11, 12.66], [1.46, 9.1, 12.54], [3.06, 15.35, 13.37], [4.51, 12.89, 13.97], [1.46, 13.09, 13.96], [3.07, 10.46, 14.74], [-0.01, 10.49, 14.83], [4.52, 16.95, 15.31], [1.46, 16.93, 15.29], [0.0, 14.48, 16.03], [3.0, 14.44, 16.13], [4.49, 12.0, 16.78], [1.49, 11.99, 16.78], [5.99, 9.49, 17.48], [2.97, 9.5, 17.49], [1.5, 15.98, 18.18], [4.49, 15.97, 18.18], [5.99, 13.48, 18.87], [2.99, 13.46, 18.92], [1.49, 10.97, 19.61], [4.5, 10.97, 19.6], [5.98, 17.46, 20.29], [3.0, 17.46, 20.31], [1.49, 14.95, 21.01], [4.49, 14.96, 21.03], [5.99, 12.51, 21.65], [2.98, 12.45, 21.78], [1.53, 10.0, 22.46], [4.47, 9.98, 22.5], [0.06, 16.48, 23.05], [2.94, 16.43, 23.05], [1.55, 2.98, 2.07], [4.43, 3.0, 2.08], [2.97, 5.49, 2.76], [0.01, 5.47, 2.77], [4.49, 7.98, 3.49], [1.5, 7.98, 3.49], [3.0, 1.49, 4.17], [0.01, 1.49, 4.17], [1.49, 3.98, 4.89], [4.5, 3.97, 4.9], [2.99, 6.47, 5.59], [0.0, 6.47, 5.6], [1.5, -0.01, 6.3], [4.49, -0.0, 6.31], [2.99, 2.48, 7.0], [0.0, 2.49, 7.01], [4.48, 4.98, 7.7], [1.51, 4.98, 7.7], [3.0, 7.48, 8.42], [5.98, 7.47, 8.42], [1.5, 0.98, 9.12], [4.48, 0.98, 9.12], [3.0, 3.48, 9.86], [-0.0, 3.45, 9.86], [4.55, 5.99, 10.51], [1.44, 5.98, 10.51], [3.01, 8.56, 11.23], [6.0, 8.51, 11.25], [0.02, 4.46, 12.57], [2.99, 4.56, 12.62], [2.98, 1.67, 12.59], [2.99, 8.54, 13.94], [6.01, 8.56, 13.98], [4.43, 6.01, 14.67], [1.54, 6.03, 14.67], [2.99, 3.5, 15.33], [5.98, 3.5, 15.34], [1.51, 1.0, 16.06], [4.48, 1.01, 16.07], [2.99, 7.5, 16.77], [5.99, 7.49, 16.77], [4.5, 5.0, 17.49], [1.49, 5.0, 17.49], [2.99, 2.51, 18.18], [5.98, 2.51, 18.19], [4.48, 0.0, 18.89], [1.5, 0.01, 18.88], [2.99, 6.49, 19.59], [5.98, 6.49, 19.6], [1.51, 3.98, 20.29], [4.48, 3.99, 20.3], [3.0, 1.5, 21.02], [0.0, 1.5, 21.02], [4.49, 7.99, 21.7], [1.5, 7.99, 21.7], [3.0, 5.48, 22.42], [5.96, 5.49, 22.43], [1.44, 3.01, 23.11], [4.54, 2.98, 23.12], [1.55, 11.96, 2.07], [4.43, 11.98, 2.08], [2.97, 14.47, 2.76], [0.01, 14.45, 2.76], [4.49, 16.96, 3.49], [1.5, 16.96, 3.49], [3.0, 10.47, 4.17], [0.01, 10.47, 4.17], [1.49, 12.96, 4.89], [4.5, 12.95, 4.89], [2.99, 15.45, 5.6], [-0.0, 15.45, 5.6], [1.5, 8.97, 6.3], [4.49, 8.97, 6.29], [2.99, 11.46, 6.99], [-0.0, 11.47, 7.0], [4.48, 13.96, 7.7], [1.51, 13.96, 7.7], [3.0, 16.44, 8.42], [5.99, 16.44, 8.42], [1.49, 9.96, 9.11], [4.5, 9.96, 9.11], [3.01, 12.46, 9.83], [-0.02, 12.46, 9.83], [4.55, 14.94, 10.51], [1.43, 14.94, 10.51], [3.0, 17.41, 11.18], [5.97, 17.46, 11.24], [4.5, 10.98, 13.3], [-0.03, 13.45, 12.57], [2.98, 13.46, 12.61], [1.48, 10.97, 11.89], [3.0, 17.39, 13.98], [5.98, 17.61, 13.97], [4.44, 14.95, 14.68], [1.55, 14.95, 14.68], [2.98, 12.46, 15.37], [6.0, 12.49, 15.36], [1.49, 9.99, 16.09], [4.49, 9.98, 16.09], [3.0, 16.46, 16.76], [5.99, 16.47, 16.77], [4.5, 13.98, 17.49], [1.49, 13.98, 17.49], [3.0, 11.48, 18.2], [5.99, 11.48, 18.19], [4.49, 8.98, 18.89], [1.5, 8.98, 18.9], [2.99, 15.46, 19.59], [5.98, 15.46, 19.6], [1.51, 12.96, 20.3], [4.48, 12.97, 20.3], [3.0, 10.48, 21.02], [0.0, 10.48, 21.02], [4.49, 16.96, 21.7], [1.5, 16.97, 21.7], [3.0, 14.45, 22.42], [5.96, 14.47, 22.43], [1.44, 11.98, 23.1], [4.54, 11.96, 23.12]]}, "run_times": ["search for forms and paths on the learned potential PET-MAD (271 atoms): 12,106 s on 16 vCPUs (AMD EPYC).", "r²SCAN relaxations of forms, paths and saddles in the DFT code, 24 runs (271 atoms): 655 to 8,945 s each on 16 vCPUs (AMD EPYC, AMD EPYC 9755, Intel Xeon, Intel Xeon 6975P-C).", "search for forms and paths on the learned potential PET-MAD, 7 runs (127 to 271 atoms): 3 to 6,477 s each on 8 vCPUs (AMD EPYC, Intel Xeon).", "r²SCAN single point, with a search for lower electronic states, in the DFT code, 7 runs (127 to 272 atoms): 32 to 90 s each on one H100.", "r²SCAN single point, with a search for lower electronic states, in the DFT code, 14 runs (271 atoms): 1,071 to 5,948 s each on 32 vCPUs (AMD EPYC, AMD EPYC 9755, Intel Xeon, Intel Xeon Platinum 8259CL).", "PBEsol stresses of the perfect crystal, for its lattice, in the DFT code (2 atoms): 5 s on 16 vCPUs (AMD EPYC).", "PBEsol single point, with a search for lower electronic states, in the DFT code, 7 runs (127 to 272 atoms): 24 to 44 s each on one H100.", "RPBE stresses of the perfect crystal, for its lattice, in the DFT code (2 atoms): 5 s on 16 vCPUs (AMD EPYC).", "RPBE single point, with a search for lower electronic states, in the DFT code, 7 runs (127 to 272 atoms): 19 to 57 s each on one H100.", "r²SCAN relaxations of forms, paths and saddles in the DFT code, 3 runs (127 atoms): 1,631 to 3,340 s each on 8 vCPUs (AMD EPYC, Intel Xeon).", "r²SCAN single point, with a search for lower electronic states, in the DFT code (128 atoms): 316 s on 16 vCPUs (AMD EPYC).", "PBEsol single point, with a search for lower electronic states, in the DFT code (128 atoms): 151 s on 16 vCPUs (AMD EPYC).", "RPBE single point, with a search for lower electronic states, in the DFT code (128 atoms): 141 s on 16 vCPUs (AMD EPYC)."]}